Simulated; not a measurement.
{"formula": "Fr2PbO3", "space_group": "Cmcm", "property": "effective masses", "method": {"name": "r²SCAN without spin–orbit coupling or phonons, as the bare bands' conductivity masses, averaged over each edge's carriers at 300 K", "program": "The DFT code and BoltzTraP2 26.3.1"}, "notes": ["A carrier's mass is the harmonic mean over directions.", "The distance to the next band is the least at one k-point, among the states within 0.1 eV of the edge.", "The remaining notes are on the crystal's structure and ground state.", "Nearly all the compounds of Fr from which the hull is built are copies of like elements' compounds, so a missing competing phase is likelier than usual.", "The gap in r²SCAN is typically 20 to 30% too narrow, by our tests."], "caution": "Some of these results are doubtful; see the notes after them.", "structure": {"cell": {"a": 11.652, "b": 7.987, "c": 6.129}, "sites": [["Fr", "8g", 0.1632, 0.148, 0.25], ["Pb", "4c", 0, 0.5873, 0.25], ["O", "4c", 0, 0.8433, 0.25], ["O", "8e", 0.3789, 0, 0]], "relaxed_in": "r²SCAN", "starting_structure": "a guess, made by putting other elements into another crystal's structure, with its cell estimated from like compounds, by learned potentials and a fit to DFT's volumes"}, "values": {"electron_mass_mₑ": 0.38, "electron_masses_by_direction_mₑ": {"along c": 0.33, "along a": 0.4, "along b": 0.43}, "electron_density_of_states_mass_mₑ": 0.37, "effective_density_of_conduction_states_at_300_K_per_cm3": 5.6e+18, "conduction_bottom_at": "Γ", "distance_to_the_next_conduction_band_eV": 1.84, "hole_mass_mₑ": 8.9, "hole_masses_by_direction_mₑ": {"along c": 4.5, "along a": 16, "along b": 21}, "hole_density_of_states_mass_mₑ": 12, "effective_density_of_valence_states_at_300_K_per_cm3": 1.1e+21, "valence_top_at": "Γ", "distance_to_the_next_valence_band_eV": 0.0}, "ground_state": {"method": "r²SCAN", "program": "dft", "energy_above_hull_meV_per_atom": 0, "magnetic_order": "none"}, "notes_on_the_results": {"on_the_method": {"known_error": "We have no test on bands as narrow as its holes', whose masses depend strongly on the functional, and whose real carriers often hop as small polarons, while in our tests the electrons' masses of 12 semiconductors were 8% off HSE06's."}}, "run_times": {"this_property": ["r²SCAN single point with band energies, 3 runs (12 atoms, 36 k-points): from 17 s (bands at 1 k-point) to 41 s (bands at 57 k-points) on 4 vCPUs (Intel Xeon), summing to 89 s.", "r²SCAN single point with band energies, 4 runs (12 atoms, 36 k-points): from 23 s (bands at 183 k-points) to 44 s (bands at 320 k-points) on 16 vCPUs (Intel Xeon), summing to 2.1 min.", "BoltzTraP2, band interpolation and Boltzmann transport (12 atoms, 9 bands, 463 irreducible k-points): 16 s on 4 vCPUs (AMD EPYC).", "Together these used 41 vCPU-minutes."]}}